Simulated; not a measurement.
{"material": "P-4m2 AlGaAs₂(112) [zincblende (110)] on Fd-3m Mg₂GeO₄(110)", "family": "junctions of semiconductors and insulators", "design": {"substrate": "Mg2GeO4", "film": "AlGaAs2", "fit": 1}, "method": "One abrupt interface between two stoichiometric slabs in vacuum, at 0 K, with the film strained to the substrate. Indices are on the axes of each space group's standard setting. Each crystal was relaxed beforehand in r²SCAN+rVV10 in VASP. The learned potential PET-MAD ranked its faces and endings, and with D3 chose the arrangement, and but for magnetic metals and some other magnets set the film's thinning and inner displacements and each slab's far face, which DFT holds as they are. r²SCAN+rVV10 in our DFT code (PAW, 480 eV, dipole correction) relaxed up to 6 Å on each side of the interface, and the same atoms of each slab alone, for up to three pairs of endings. The values are those of the pair with the highest work of separation less the cost of its two cuts, which is the potential's less what the bare slabs gain in DFT. Band edges are those of the unstrained bulk crystals in HSE06, plus any spin–orbit shift from r²SCAN in VASP, lined up by the atoms' potentials in each slab's middle, and followed to the interface along any field there.", "check_against_measurements": {"summary": "The valence offsets were compared with published measurements on 103 pairs, whatever face was measured, and the conduction offsets on 40, many of them derived from measured gaps. They were 0.91 and 0.93 eV off (root mean square). Half of the valence offsets were within 0.38 eV, but 19 missed by over 1 eV, and the worst by 3.9 eV. Sorted afterwards, those with a face that is said to be made neutral by a partly filled plane, or with a warning of a field, did no better than predicting no change, and those with a gap of over 6 eV were about 1.2 eV off. The work and the dipole are unchecked. About a fifth of the library was added after this comparison: most of its magnets, ordered alloys and semimetals, every crystal of over 24 atoms, and those with Pr, Nd or a noble gas.", "properties": {"valence offset": {"bar": "missed, with a mean error in a change of 0.92 eV, against a bar of 0.35 and 1.76 for predicting no change", "least_change_taken_as_resolved": "0.95 eV"}, "conduction offset": {"bar": "missed, with a mean error in a change of 0.70 eV, against a bar of 0.35 and 1.42 for predicting no change", "least_change_taken_as_resolved": "0.95 eV"}}}, "known_limit": "Our DFT code often warns that a k-mesh, which is shifted off Γ, lacks the crystal's symmetry. For 107 bulk crystals with that warning, the HSE06 gaps were within 0.1 eV of VASP's. Its effect on the slabs is untested.", "warnings": ["AlGaAs₂ is a small ordered cell, which stands for a crystal whose mixed atoms are usually disordered. Its gap and band edges may differ from a random one's by a few tenths of an eV.", "Nothing tests how far the two crystals would react in time, or whether this interface could be grown. Other faces, endings or oxygen contents can give very different values."], "caution": "Some of these results are doubtful; see the notes after them.", "substrate": {"formula": "Mg2GeO4", "space_group": "Fd-3m", "lattice_lengths_A": [8.221, 8.221, 8.221], "face": "(110)", "cells_in_the_ending": 1, "outer_planes_before_relaxing": "MgO₂, Mg₂Ge₂O₄ at 1.5 Å, Mg₂O₄ at 2.9 Å (the cut goes through a plane of Mg₂O₄, and leaves it partly filled, with MgO₂)", "on_the_relaxed_bare_face": "each element's outermost atom lies at a depth of 0.0 Å for Mg, 0.0 Å for O and 1.4 Å for Ge", "hse06_gap_eV": 5.25, "r2scan_rvv10_gap_without_spin_orbit_coupling_eV": 4.12, "spin_orbit_coupling_included": true, "bare_ionisation_energy_eV": 8.78, "bare_electron_affinity_eV": 3.53}, "film": {"formula": "AlGaAs2", "space_group": "P-4m2", "lattice_lengths_A": [3.996, 3.996, 5.672], "face": "(112)", "cells_in_the_ending": 1, "outer_planes_before_relaxing": "AlGaAs₂, AlGaAs₂ at 2.0 Å", "on_the_relaxed_bare_face": "each element's outermost atom lies at a depth of 0.0 Å for As, 0.7 Å for Ga and 0.7 Å for Al", "note": "The lattice lengths are the unstrained crystal's, and the bare levels the strained film's.", "hse06_gap_eV": 1.75, "r2scan_rvv10_gap_without_spin_orbit_coupling_eV": 1.46, "spin_orbit_coupling_included": true, "bare_ionisation_energy_eV": 5.56, "bare_electron_affinity_eV": 3.81}, "fit": "1 cell of AlGaAs₂(112) on 1 of Mg₂GeO₄(110), with [1-10] along [1-10], in 47.8 Å² and 142 atoms; the film is strained by +2.9% and +2.7% in the plane and −1.4% along its normal", "values": {"valence_offset_eV": 2.8, "conduction_offset_eV": -0.7, "work_of_separation_J_per_m2": 2.01, "shortest_distance_across_A": 1.81, "interface_dipole_eV": -0.42, "alignment": "straddling (type I), with the lower conduction edge in AlGaAs₂ and the higher valence edge in AlGaAs₂"}, "standard_errors": {}, "definitions": {"valence_offset_eV": "The film's valence edge less the substrate's.", "conduction_offset_eV": "The film's conduction edge less the substrate's.", "work_of_separation_J_per_m2": "The energy to part the interface into two relaxed slabs, with the film still strained.", "shortest_distance_across_A": "The shortest distance between an atom of the substrate and one of the film.", "interface_dipole_eV": "How far joining raises the film's levels against the substrate's, from where a common vacuum level puts them."}, "search": ["the learned potential PET-MAD, with D3's dispersion, relaxed 32 placings of 2 pairs of endings, and has a work of separation of 1.95 J/m² for this one", "Mg₂GeO₄ ends, before relaxing and in one cell of its face, in MgO₂, Mg₂Ge₂O₄ at 1.5 Å, Mg₂O₄ at 2.9 Å (the cut goes through a plane of Mg₂O₄, and leaves it partly filled, with MgO₂)", "AlGaAs₂ ends, before relaxing and in one cell of its face, in AlGaAs₂, AlGaAs₂ at 2.0 Å", "AlGaAs₂'s indices are on its ordered cell's axes, and its (112) is the (110) face of its parent zincblende"], "other_endings": ["in the same DFT with Mg₂GeO₄ ending in another arrangement of the same planes, which ranks 0.76 J/m² behind: valence offset +3.61 eV, conduction offset +0.11 eV, dipole +1.27 eV and work of separation 1.22 J/m², with a bare ionisation energy of 7.90 eV for Mg₂GeO₄ and Al–O nearest across (its joined cell's furthest atom, of Mg, moved 1.06 Å; less sure, for a rearranged bare slab)"], "bonding": "shortest distance across 1.81 Å (Al–O, the film's atom first); contacts within 1.17 times their covalent radii and 0.7 Å of both atoms' shortest: Al–O 2.1 per nm² at 1.81 Å, Ga–O 2.1 per nm² at 1.86 Å, As–Ge 2.1 per nm² at 2.56 Å, As–Mg 2.1 per nm² at 2.96 Å", "structure": {"cell_A": [[5.813, 0.0, 0.0], [0.0, 8.221, 0.0], [0.0, 0.0, 56.0]], "symbols": "O Mg O Mg Mg Ge Ge O O O O O O Mg Mg O O Mg Mg Ge Ge O O O O O O Mg Mg O O Mg Mg Ge Ge O O O O O O Mg Mg O O Mg Mg Ge Ge O O O O O O Mg Mg O O Mg Mg Ge Ge O O O O O O Mg Mg O O Mg Mg Ge Ge O O O O O O Mg Mg O O Mg Mg Ge Ge O O O O O Mg O As Ga Al As As Ga Al As As Ga Al As As Ga Al As As Ga Al As As Ga Al As As Ga Al As As Ga Al As As Ga Al As As Ga Al As As Ga Al As", "substrate_atoms": 98, "positions_from_the_learned_potential_A": [[2.91, 1.04, 7.27], [2.9, 7.4, 7.3], [2.9, 5.51, 7.36], [1.59, 5.01, 8.68], [4.22, 5.01, 8.68], [0.0, 8.01, 9.15], [2.9, 2.06, 8.66], [4.33, 3.07, 8.76], [4.4, 7.19, 8.68], [1.48, 3.07, 8.76], [1.41, 7.19, 8.68], [2.91, 5.16, 10.23], [5.81, 5.19, 10.08], [5.81, 3.1, 10.05], [2.91, 7.17, 10.19], [2.91, 0.98, 10.19], [5.81, 1.07, 10.27], [4.32, 1.07, 11.66], [1.49, 1.07, 11.66], [2.91, 4.1, 11.64], [5.81, 6.11, 11.62], [1.42, 7.19, 11.6], [1.44, 3.1, 11.65], [4.39, 7.2, 11.6], [4.37, 3.1, 11.65], [0.0, 1.03, 13.09], [2.91, 1.03, 13.09], [2.91, 7.19, 13.09], [5.81, 3.08, 13.09], [5.81, 5.14, 13.1], [2.91, 5.14, 13.1], [1.45, 5.14, 14.55], [4.36, 5.14, 14.55], [0.0, 0.0, 14.55], [2.91, 2.06, 14.55], [4.36, 3.08, 14.55], [4.36, 7.19, 14.55], [1.45, 3.08, 14.55], [1.46, 7.19, 14.55], [2.91, 5.14, 16.0], [5.81, 5.14, 16.0], [5.81, 3.08, 16.0], [2.91, 7.19, 16.0], [2.91, 1.03, 16.0], [5.81, 1.03, 16.0], [4.36, 1.03, 17.45], [1.45, 1.03, 17.45], [2.91, 4.11, 17.45], [0.0, 6.17, 17.45], [1.46, 7.2, 17.45], [1.45, 3.08, 17.45], [4.36, 7.2, 17.45], [4.36, 3.08, 17.45], [5.81, 1.03, 18.91], [2.91, 1.03, 18.91], [2.91, 7.19, 18.91], [0.0, 3.08, 18.91], [0.0, 5.14, 18.91], [2.91, 5.14, 18.91], [1.45, 5.14, 20.36], [4.36, 5.14, 20.36], [0.0, 0.0, 20.36], [2.91, 2.06, 20.36], [4.36, 3.08, 20.36], [4.36, 7.19, 20.36], [1.45, 3.08, 20.36], [1.46, 7.19, 20.36], [2.91, 5.14, 21.81], [0.0, 5.14, 21.81], [0.0, 3.08, 21.81], [2.91, 7.19, 21.81], [2.91, 1.03, 21.82], [0.0, 1.03, 21.82], [4.37, 1.03, 23.27], [1.44, 1.02, 23.27], [2.91, 4.09, 23.25], [5.81, 6.15, 23.28], [1.44, 7.19, 23.25], [1.45, 3.08, 23.27], [4.37, 7.2, 23.25], [4.37, 3.08, 23.27], [5.8, 1.02, 24.81], [2.91, 1.0, 24.68], [2.92, 7.17, 24.67], [5.8, 3.08, 24.81], [5.78, 5.16, 24.77], [2.93, 5.15, 24.67], [1.5, 5.14, 26.09], [4.28, 5.1, 26.24], [5.8, 8.18, 26.25], [2.91, 2.18, 26.01], [4.33, 3.13, 26.13], [4.34, 7.18, 26.17], [1.48, 3.16, 26.11], [1.45, 7.19, 26.08], [2.83, 5.53, 27.59], [2.86, 7.52, 27.47], [2.77, 1.29, 27.55], [0.14, 4.05, 48.73], [1.32, 2.01, 48.06], [1.33, 6.1, 48.07], [0.18, 8.16, 48.71], [3.23, 6.12, 46.56], [4.65, 4.06, 46.62], [4.65, 8.16, 46.64], [3.23, 2.0, 46.55], [0.28, 8.18, 44.61], [1.72, 6.12, 44.58], [1.73, 2.0, 44.57], [0.29, 4.06, 44.59], [3.21, 2.02, 42.62], [4.64, 8.18, 42.61], [4.65, 4.07, 42.62], [3.22, 6.11, 42.62], [0.31, 4.07, 40.64], [1.73, 2.01, 40.64], [1.74, 6.12, 40.64], [0.31, 8.16, 40.64], [3.21, 6.12, 38.67], [4.64, 4.05, 38.67], [4.65, 8.16, 38.67], [3.22, 1.99, 38.67], [0.31, 8.17, 36.7], [1.73, 6.1, 36.69], [1.74, 1.99, 36.7], [0.31, 4.03, 36.69], [3.21, 1.99, 34.72], [4.64, 8.15, 34.72], [4.65, 4.04, 34.72], [3.22, 6.08, 34.72], [0.34, 4.04, 32.79], [1.74, 1.98, 32.75], [1.71, 6.11, 32.79], [0.29, 8.16, 32.68], [3.32, 6.1, 30.93], [4.72, 4.01, 30.79], [4.58, 0.04, 30.71], [3.16, 2.05, 30.76], [0.31, 8.13, 28.76], [1.89, 5.41, 29.16], [1.64, 1.97, 28.8], [0.11, 3.96, 28.68]], "relaxed_positions_A": [[2.91, 1.04, 7.27], [2.9, 7.4, 7.3], [2.9, 5.51, 7.36], [1.59, 5.01, 8.68], [4.22, 5.01, 8.68], [0.0, 8.01, 9.15], [2.9, 2.06, 8.66], [4.33, 3.07, 8.76], [4.4, 7.19, 8.68], [1.48, 3.07, 8.76], [1.41, 7.19, 8.68], [2.91, 5.16, 10.23], [5.81, 5.19, 10.08], [5.81, 3.1, 10.05], [2.91, 7.17, 10.19], [2.91, 0.98, 10.19], [5.81, 1.07, 10.27], [4.32, 1.07, 11.66], [1.49, 1.07, 11.66], [2.91, 4.1, 11.64], [5.81, 6.11, 11.62], [1.42, 7.19, 11.6], [1.44, 3.1, 11.65], [4.39, 7.2, 11.6], [4.37, 3.1, 11.65], [0.0, 1.03, 13.09], [2.91, 1.03, 13.09], [2.91, 7.19, 13.09], [5.81, 3.08, 13.09], [5.81, 5.14, 13.1], [2.91, 5.14, 13.1], [1.45, 5.14, 14.55], [4.36, 5.14, 14.55], [0.0, 0.0, 14.55], [2.91, 2.06, 14.55], [4.36, 3.08, 14.55], [4.36, 7.19, 14.55], [1.45, 3.08, 14.55], [1.46, 7.19, 14.55], [2.91, 5.14, 16.0], [5.81, 5.14, 16.0], [5.81, 3.08, 16.0], [2.91, 7.19, 16.0], [2.91, 1.03, 16.0], [5.81, 1.03, 16.0], [4.36, 1.03, 17.45], [1.45, 1.03, 17.45], [2.91, 4.11, 17.45], [0.0, 6.17, 17.45], [1.46, 7.2, 17.45], [1.45, 3.08, 17.45], [4.36, 7.2, 17.45], [4.36, 3.08, 17.45], [5.81, 1.03, 18.91], [2.91, 1.03, 18.91], [2.91, 7.19, 18.91], [0.0, 3.08, 18.91], [0.0, 5.14, 18.91], [2.91, 5.14, 18.91], [1.45, 5.14, 20.36], [4.36, 5.14, 20.36], [0.0, 0.0, 20.36], [2.91, 2.06, 20.36], [4.36, 3.08, 20.36], [4.36, 7.19, 20.36], [1.45, 3.08, 20.36], [1.46, 7.19, 20.36], [2.91, 5.14, 21.81], [0.0, 5.14, 21.81], [0.0, 3.08, 21.81], [2.91, 7.19, 21.81], [2.91, 1.03, 21.82], [0.0, 1.03, 21.82], [4.37, 1.03, 23.27], [1.44, 1.02, 23.28], [2.91, 4.09, 23.25], [5.81, 6.15, 23.28], [1.45, 7.19, 23.25], [1.45, 3.08, 23.28], [4.37, 7.2, 23.25], [4.37, 3.08, 23.27], [5.81, 1.02, 24.81], [2.91, 1.0, 24.69], [2.93, 7.16, 24.66], [5.8, 3.08, 24.82], [5.79, 5.17, 24.77], [2.93, 5.14, 24.68], [1.51, 5.13, 26.09], [4.28, 5.09, 26.26], [5.81, 8.17, 26.25], [2.91, 2.18, 26.02], [4.34, 3.13, 26.13], [4.35, 7.18, 26.17], [1.48, 3.15, 26.13], [1.46, 7.19, 26.08], [2.82, 5.54, 27.6], [2.9, 7.53, 27.47], [2.78, 1.29, 27.57], [0.11, 4.06, 48.75], [1.29, 2.02, 48.09], [1.3, 6.11, 48.1], [0.14, 8.17, 48.73], [3.2, 6.12, 46.59], [4.62, 4.07, 46.65], [4.62, 8.17, 46.67], [3.2, 2.01, 46.57], [0.25, 8.19, 44.63], [1.68, 6.13, 44.6], [1.69, 2.01, 44.6], [0.26, 4.07, 44.61], [3.18, 2.03, 42.64], [4.6, 8.19, 42.64], [4.61, 4.08, 42.64], [3.18, 6.12, 42.64], [0.27, 4.08, 40.67], [1.7, 2.02, 40.66], [1.71, 6.12, 40.67], [0.28, 8.17, 40.67], [3.18, 6.13, 38.69], [4.6, 4.06, 38.69], [4.61, 8.17, 38.69], [3.18, 2.0, 38.69], [0.27, 8.18, 36.72], [1.7, 6.11, 36.72], [1.71, 2.0, 36.72], [0.28, 4.04, 36.72], [3.18, 2.0, 34.75], [4.6, 8.16, 34.74], [4.61, 4.05, 34.75], [3.18, 6.09, 34.74], [0.29, 4.04, 32.79], [1.71, 1.99, 32.77], [1.68, 6.11, 32.8], [0.26, 8.17, 32.72], [3.26, 6.11, 30.92], [4.67, 4.03, 30.79], [4.56, 0.02, 30.74], [3.14, 2.05, 30.78], [0.32, 8.12, 28.79], [1.77, 5.54, 29.13], [1.64, 1.98, 28.8], [0.08, 3.95, 28.69]], "largest_force_eV_per_A": 0.018}, "notes_on_the_results": {"warnings": ["Mg₂GeO₄'s bare levels, and so the dipole, are those of its partly filled plane, and may be far from a real surface's. So may the line-up, where the crystals hardly bond."]}, "run_times": ["structure search with the learned potential PET-MAD and D3 (142 atoms): 284 s on 16 vCPUs (Intel Xeon).", "r²SCAN+rVV10 potentials and edges of a bulk crystal in our DFT code, 2 runs (4 to 14 atoms): 4 to 7 s each on 16 vCPUs (AMD EPYC, Intel Xeon).", "HSE06 band edges of a bulk crystal in our DFT code, 2 runs (4 to 14 atoms): 9 to 12 s each on 16 vCPUs (AMD EPYC).", "r²SCAN+rVV10 relaxation of a slab in our DFT code, 5 runs (44 to 142 atoms): 70 to 713 s each on 16 vCPUs (AMD EPYC, Intel Xeon).", "r²SCAN+rVV10 single point of a slab in our DFT code, 5 runs (44 to 142 atoms): 48 to 300 s each on 16 vCPUs (Intel Xeon)."]}